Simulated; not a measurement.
{"formula": "Ca3Rh(CN)3", "space_group": "P6_3/m", "property": "effective masses", "method": {"name": "r²SCAN without spin–orbit coupling or phonons, as the bare bands' conductivity masses, averaged over each edge's carriers at 300 K", "program": "The DFT code and BoltzTraP2 26.3.1"}, "notes": ["A carrier's mass is the harmonic mean over directions.", "The distance to the next band is the least at one k-point, among the states within 0.1 eV of the edge.", "Coordinates of k are in the reciprocal axes of the conventional cell."], "caution": "Some of these results are doubtful; see the notes after them.", "values": {"electron_mass_mₑ": 0.8, "electron_masses_by_direction_mₑ": {"in the ab plane": 0.64, "along c": 1.6}, "electron_density_of_states_mass_mₑ": 0.85, "effective_density_of_conduction_states_at_300_K_per_cm3": 2e+19, "conduction_bottom_at": "Γ", "distance_to_the_next_conduction_band_eV": 0.82, "hole_mass_mₑ": 3.1, "hole_masses_by_direction_mₑ": {"in the ab plane": 2.8, "along c": 4.2}, "hole_density_of_states_mass_mₑ": 11, "effective_density_of_valence_states_at_300_K_per_cm3": 9.1e+20, "valence_top_at": "near k = (0.3, 0.33, 0.23)", "distance_to_the_next_valence_band_eV": 0.0}, "structure": {"cell": {"a": 8.543, "c": 5.084}, "sites": [["Ca", "6h", 0.357, 0.0585, 0.25], ["Rh", "2c", "1/3", "2/3", 0.25], ["C", "6h", 0.1313, 0.7, 0.25], ["N", "6h", 0.0157, 0.7452, 0.25]], "relaxed_in": "r²SCAN", "starting_structure": "a guess, made by putting other elements into a known structure and scaling its cell"}, "ground_state": {"method": "r²SCAN", "program": "dft", "energy_above_hull_meV_per_atom": 40, "magnetic_order": "none"}, "notes_on_the_results": {"notes": ["Two bands meet at the valence top.", "HSE06 puts the valence top near k = (0.3, 0.3, 0.13), so the holes' masses may differ from these.", "The remaining notes are on the crystal's structure and ground state.", "At its size, the gap in r²SCAN is typically 20 to 40% too narrow, by our tests, and can be under half the real one."], "on_the_method": {"known_error": "We have no test on bands as narrow as its holes', whose masses depend strongly on the functional, and whose real carriers often hop as small polarons."}}, "run_times": {"this_property": ["r²SCAN single point with band energies, 5 runs (20 atoms, 96 k-points): from 8 s (bands at 25 k-points) to 24 s (bands at 320 k-points) on 16 vCPUs (AMD EPYC), summing to 83 s.", "r²SCAN single point with band energies (20 atoms, 96 k-points, bands at 1 k-point): 10 s on 4 vCPUs (AMD EPYC).", "BoltzTraP2, band interpolation and Boltzmann transport (20 atoms, 3 bands, 402 irreducible k-points): 3 s on 4 vCPUs (AMD EPYC).", "Together these used 23 vCPU-minutes."]}}